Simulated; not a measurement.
{"material": "amorphous La₅₅Si₃₆Y₉ oxynitride with 20% N", "family": "silicate, aluminate and oxynitride glasses", "design": {"Al": 0, "Mg": 0, "Sr": 0, "La": 55, "Y": 9, "Sc": 0, "Ta": 0, "Ti": 0, "nitrogen": 20}, "nominal_atomic_percent": {"La": 21.76, "Si": 14.24, "Y": 3.56, "O": 48.34, "N": 12.09}, "method": "One small cell of this glass, which a learned potential quenched from the melt. r²SCAN in the DFT code relaxed the atoms without spin, in a cell whose volume the potential had set, and HSE06 was run on the result. A gap lies between a cell's highest filled and lowest empty levels at Γ, so tail and defect states count. The formation energy is from the elements' crystals and O₂ and N₂ molecules, with no correction. The quench is many orders of magnitude faster than any real melt's, and the glass has no hydrogen or pores, so a deposited film may be denser or lighter. This composition may crystallise, unmix or lose nitrogen when it is really melted.", "check_against_measurements": "None of these values has been checked against measurements.", "atoms_in_the_cell": {"La": 17, "N": 10, "O": 39, "Si": 12, "Y": 3}, "shows_crystalline_order": false, "formation_energy_ev_per_atom": -3.03, "r2scan_gap_ev": 3.307, "hse06_gap_ev": 4.213, "relaxation": {"converged": true, "steps": 14, "energy_change_ev": -0.196, "largest_force_left_ev_per_angstrom": 0.044}, "structure_from_the_learned_potential": {"cubic_cell_side_angstrom": 10.679, "positions_angstrom": {"La": [[4.864, 0.282, 8.36], [6.914, 7.67, 0.141], [3.04, 8.854, 0.675], [3.573, 7.788, 7.275], [2.215, 2.587, 6.372], [5.578, 7.833, 3.762], [4.366, 5.215, 1.277], [6.236, 4.826, 8.405], [6.715, 1.937, 5.398], [7.648, 8.69, 7.224], [1.884, 5.834, 4.599], [10.494, 6.938, 1.699], [10.338, 5.256, 8.167], [10.354, 0.471, 1.119], [8.925, 1.536, 8.543], [1.403, 9.534, 3.916], [2.831, 2.19, 2.449]], "N": [[5.61, 5.253, 3.503], [10.347, 6.344, 4.014], [0.139, 0.046, 6.151], [4.582, 2.594, 0.847], [1.111, 2.56, 0.49], [3.872, 4.556, 9.564], [3.4, 3.845, 4.71], [2.967, 1.871, 9.072], [1.194, 5.379, 10.371], [8.002, 8.069, 4.649]], "O": [[1.889, 4.504, 2.219], [9.379, 7.083, 9.927], [5.177, 10.054, 10.668], [8.454, 3.879, 8.995], [5.538, 2.529, 8.956], [3.205, 7.143, 9.654], [9.103, 6.626, 6.615], [0.292, 0.739, 9.534], [3.945, 9.399, 4.47], [1.47, 8.284, 5.999], [7.256, 0.606, 7.307], [1.983, 7.681, 2.52], [1.956, 10.646, 1.868], [9.811, 9.247, 2.795], [4.922, 7.526, 1.549], [2.061, 5.721, 7.787], [2.392, 9.859, 7.759], [6.43, 5.208, 0.09], [7.822, 6.181, 2.156], [7.724, 3.543, 2.876], [0.654, 4.08, 5.556], [4.606, 1.005, 6.069], [0.304, 8.924, 0.161], [0.563, 2.955, 8.352], [8.479, 0.056, 4.54], [8.095, 5.264, 4.676], [9.095, 2.257, 5.709], [6.577, 7.137, 8.635], [5.139, 0.929, 3.492], [10.536, 1.499, 3.696], [2.617, 0.926, 4.505], [8.097, 1.63, 0.465], [10.085, 4.408, 1.51], [5.803, 4.071, 6.052], [10.619, 8.738, 8.119], [8.596, 9.544, 9.595], [4.313, 6.336, 5.471], [7.166, 9.569, 2.497], [5.418, 9.042, 7.001]], "Si": [[8.378, 9.351, 3.59], [0.938, 4.191, 0.875], [2.563, 5.622, 9.365], [0.962, 9.508, 7.042], [1.33, 2.042, 9.532], [7.257, 5.091, 3.248], [4.134, 0.327, 4.659], [4.156, 2.873, 9.858], [9.837, 0.918, 5.086], [9.003, 6.679, 4.974], [9.946, 8.604, 9.621], [4.78, 4.773, 4.955]], "Y": [[9.872, 3.79, 3.996], [8.088, 3.852, 0.596], [6.136, 0.813, 1.313]]}}, "structure_relaxed_by_dft": {"cubic_cell_side_angstrom": 10.679, "positions_angstrom": {"La": [[4.889, 0.327, 8.278], [6.835, 7.767, 0.088], [2.974, 8.908, 0.637], [3.807, 7.795, 7.392], [2.182, 2.526, 6.392], [5.587, 7.835, 3.811], [4.331, 5.292, 1.223], [6.194, 4.849, 8.41], [6.745, 1.95, 5.338], [7.689, 8.744, 7.154], [1.814, 5.891, 5.007], [10.522, 6.91, 1.717], [10.31, 5.227, 8.203], [10.355, 0.459, 1.121], [8.902, 1.555, 8.599], [1.441, 9.533, 3.906], [2.803, 2.238, 2.453]], "N": [[5.553, 5.234, 3.526], [10.346, 6.266, 4.028], [0.177, 10.64, 6.142], [4.538, 2.594, 0.847], [1.113, 2.528, 0.478], [3.843, 4.53, 9.538], [3.304, 3.934, 4.84], [2.956, 1.844, 9.055], [1.144, 5.337, 10.314], [8.03, 8.043, 4.604]], "O": [[1.92, 4.496, 2.14], [9.322, 7.116, 9.903], [5.292, 10.052, 10.559], [8.427, 3.928, 9.058], [5.54, 2.51, 8.994], [3.207, 7.088, 9.728], [9.095, 6.635, 6.612], [0.305, 0.684, 9.536], [3.959, 9.449, 4.34], [1.569, 8.257, 6.003], [7.222, 0.63, 7.338], [1.971, 7.751, 2.423], [1.944, 10.669, 1.849], [9.836, 9.234, 2.783], [4.944, 7.578, 1.565], [2.047, 5.76, 7.758], [2.467, 9.812, 7.783], [6.398, 5.304, 0.021], [7.814, 5.997, 2.142], [7.682, 3.457, 2.974], [0.556, 4.088, 5.712], [4.642, 1.008, 5.998], [0.317, 8.893, 0.15], [0.533, 2.915, 8.373], [8.511, 0.039, 4.544], [8.069, 5.233, 4.707], [9.106, 2.204, 5.78], [6.338, 7.254, 8.579], [5.14, 1.003, 3.441], [10.58, 1.513, 3.766], [2.624, 0.935, 4.487], [8.094, 1.683, 0.453], [10.089, 4.373, 1.527], [5.809, 4.029, 6.047], [0.024, 8.654, 8.127], [8.661, 9.598, 9.523], [4.389, 6.335, 5.588], [7.185, 9.586, 2.494], [5.53, 9.068, 6.707]], "Si": [[8.404, 9.345, 3.568], [0.927, 4.16, 0.847], [2.533, 5.604, 9.336], [1.032, 9.442, 7.058], [1.318, 1.997, 9.531], [7.202, 5.014, 3.296], [4.148, 0.36, 4.59], [4.131, 2.853, 9.855], [9.864, 0.889, 5.129], [8.994, 6.647, 4.971], [9.966, 8.602, 9.599], [4.75, 4.776, 5.005]], "Y": [[9.886, 3.832, 4.018], [8.051, 3.943, 0.635], [6.117, 0.862, 1.252]]}}, "run_times": ["a learned potential's quench at 7 K/ps in LAMMPS, 4 melts to a run, 4 runs (397 to 399 atoms): 4,407 to 4,585 s each on 4 vCPUs (AMD EPYC).", "a learned potential's quench of 6 small cells in LAMMPS (81 atoms): 234 s on 4 vCPUs (AMD EPYC).", "r²SCAN relaxation, 6 runs (78 to 81 atoms): 48 to 103 s each on 16 vCPUs (AMD EPYC).", "r²SCAN single point, 6 runs (78 to 81 atoms): 11 to 14 s each on 16 vCPUs (AMD EPYC).", "HSE06 single point, 6 runs (78 to 81 atoms): 20 to 31 s each on 16 vCPUs (AMD EPYC, Intel Xeon)."]}